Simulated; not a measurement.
{"formula": "NaAcCr2O8", "space_group": "I-4m2", "property": "orbital make-up of the electronic states", "method": {"name": "r²SCAN, with Löwdin's projections of the states", "program": "our DFT code", "known_error": "In our tests on 61 crystals, our DFT code and VASP agreed within 0.05 eV on a centre and 1 point on a share nine times in ten, but another choice of orbitals often changes a share by 10 to 60% of itself, and typically moves a centre by 0.1 eV, or by 0.3 for an early metal's d and 0.7 for a metal's p."}, "notes": ["Our DFT code projects the states on free atoms' orbitals, made orthogonal by Löwdin's method, and our own script averages over energy, so counts and shares are approximate.", "A shell's centre is the mean energy of the middle 80% of its filled states, over all its element's atoms, and its marks are the means around their 10% and 90% points. Its count includes its share of the bonds, so a formally empty shell has one too.", "What a shell has below the lowest energy that is counted, as in the 2s bands of N, O and F, is left out, so its count can be short.", "Energies are from the valence-band top, and states are counted down to −12 eV. A shell may have gaps between its marks, so its centre is a mean and needn't be a level. Weight in a distant band can pull a mark far out, and the centre too.", "The shares of the highest filled and the lowest empty state are means over any states that are degenerate with them. Those within 0.3 eV can differ, since a flatter band nearby can outweigh that state.", "The rest of the states lies in shells that aren't named, such as most elements' outer s, or in no orbital, as between the atoms. Most metals' empty p shells aren't projected on, so their neighbours' counts and shares take in part of that weight.", "The d shell of Ac is wide enough to take in part of the neighbours' states, so its weight in the filled states can be too high.", "The f shell of Ac is empty in the free atom, so its count is mixed in from other states, and its weight in the filled states depends much on the projection.", "The values leave out spin–orbit coupling.", "The remaining notes are on the crystal's structure and ground state.", "In a chromate or an alkali metal's vanadate, the gap in r²SCAN can be too wide, as four were by 15 to 23% in our tests."], "values": {"filled_shells": {"Cr 3d": {"electrons_per_atom": 3.9, "centre_eV": -3.44, "lower_mark_eV": -4.0, "upper_mark_eV": -2.8}, "Ac 6d": {"electrons_per_atom": 1.0, "centre_eV": -2.57, "lower_mark_eV": -4.0, "upper_mark_eV": -0.7}, "Ac 5f": {"electrons_per_atom": 0.4, "centre_eV": -1.83, "lower_mark_eV": -3.6, "upper_mark_eV": -0.3}, "O 2p": {"electrons_per_atom": 4.7, "centre_eV": -1.84, "lower_mark_eV": -3.7, "upper_mark_eV": -0.3}}, "shares_within_0.3_eV_of_the_valence_band_top_percent": {"O 2p": 98, "Ac 5f": 1, "the rest": 1}, "shares_within_0.3_eV_of_the_conduction_band_bottom_percent": {"Cr 3d": 52, "O 2p": 30, "Ac 6d": 12, "Ac 5f": 1, "the rest": 5}, "shares_of_the_highest_filled_state_percent": {"O 2p": 99}, "shares_of_the_lowest_empty_state_percent": {"Cr 3d": 53, "O 2p": 25, "Ac 6d": 18, "the rest": 4}}, "structure": {"cell": {"a": 7.496, "c": 6.571}, "sites": [["Na", "2a", 0, 0, 0], ["Cr", "2b", 0, 0, 0.5], ["Cr", "2c", 0, 0.5, 0.25], ["Ac", "2d", 0, 0.5, 0.75], ["O", "8i", 0.175, 0, 0.3508], ["O", "8i", 0.3269, 0, 0.9035]], "relaxed_in": "r²SCAN", "starting_structure": "a guess, made by putting other elements into another crystal's structure, and relaxing or resizing it with learned potentials"}, "ground_state": {"method": "r²SCAN", "program": "our DFT code", "energy_above_hull_meV_per_atom": 0, "magnetic_order": "none"}, "run_times": {"this_property": ["Our DFT code, r²SCAN single point with density of states (12 atoms, 5×5×5 k-mesh, 11×11×11 k-mesh for the density of states): 33 s on 16 vCPUs (AMD EPYC)."]}}